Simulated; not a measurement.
{"series": "Pairs of B on a site of Si with a defect on a site of Hf in zircon-type HfSiO4, at the charge -1", "what_changes": "the partner", "about": "These values are gathered from the members' own records, and the series may have further members that aren't given here. A pair of members is compared in the methods that have both. The methods disagree on it if two put it in opposite orders, each by more than any stated margin, and it's otherwise too close to tell if one is within that margin. Signs are counted likewise. A percentage is null where the mean size is within the margin. Agreement between methods doesn't show that they're right.", "quantities": [{"quantity": "the relaxation volume with the Fermi level tied to the valence band's edge, in Å³", "methods_and_checks": ["Plane-wave PAW DFT, from supercells' stresses, with each method on its own lattice. Against measurements, and as a share of their mean size, HSE06 missed the volumes of 12 dopants in Si, Ge, GaAs and diamond by 20% on average, the pressure shifts of 16 levels in Si, Ge, GaAs and InP by 19%, and the traceless dipoles of 6 defects in Si and diamond by 26%, with every clear sign right. Most of those levels' shifts are largely the band's own. No other host was checked, and so no oxide or nitride."], "members": [{"member": "La on a site of Hf", "HSE06": 10.8, "DD-r²SCAN": 11.0, "r²SCAN": 10.8}, {"member": "Si on a site of Hf", "HSE06": -13.9, "DD-r²SCAN": -14.2, "r²SCAN": -14.3}, {"member": "Ti on a site of Hf", "HSE06": -11.3, "DD-r²SCAN": -11.4, "r²SCAN": -11.2}, {"member": "Y on a site of Hf", "HSE06": 2.8, "DD-r²SCAN": 2.7, "r²SCAN": 2.7}], "agreement": {"margin": 0.7, "all methods": {"on_each_member's_sign": {"agree": 4, "disagree": 0}, "on_each_pair's_order": {"agree": 6, "disagree": 0}}, "DD-r²SCAN against HSE06": {"on_each_member's_sign": {"agree": 4, "disagree": 0}, "on_each_pair's_order": {"agree": 6, "disagree": 0}, "mean_difference": -0.075, "mean_absolute_difference_as_percent_of_the_mean_size": 1.8, "mean_absolute_difference_in_changes_between_members_as_percent_of_their_mean_size": 1.7}, "r²SCAN against HSE06": {"on_each_member's_sign": {"agree": 4, "disagree": 0}, "on_each_pair's_order": {"agree": 6, "disagree": 0}, "mean_difference": -0.1, "mean_absolute_difference_as_percent_of_the_mean_size": 1.5, "mean_absolute_difference_in_changes_between_members_as_percent_of_their_mean_size": 1.8}}}]}